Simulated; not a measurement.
{"formula": "FrAg3S2", "space_group": "P-3m1", "property": "effective masses", "method": {"name": "r²SCAN+rVV10 without spin–orbit coupling or phonons, as the bare bands' conductivity masses, averaged over each edge's carriers at 300 K", "program": "The DFT code and BoltzTraP2 26.3.1", "known_error": "In our tests against HSE06 with spin–orbit coupling, r²SCAN's mean masses were 8% off for the electrons of 12 semiconductors and 13% off for the holes of nine, which were mostly too light."}, "notes": ["A carrier's mass is the harmonic mean over directions.", "The distance to the next band is the least at one k-point, among the states within 0.1 eV of the edge.", "Spin–orbit coupling on its heavy atoms can change the masses markedly.", "Spin–orbit coupling splits a degenerate valence top, and can make the holes' density-of-states mass lighter.", "The remaining notes are on the crystal's structure and ground state.", "Nearly all the compounds of Fr from which the hull is built are copies of like elements' compounds, so a missing competing phase is likelier than usual.", "r²SCAN+rVV10 puts Cu's and Ag's filled d levels too high, so such a compound's gap is typically 0.6 to 1.1 eV too narrow, and can close."], "structure": {"cell": {"a": 5.943, "c": 5.878}, "sites": [["Fr", "1a", 0, 0, 0], ["Ag", "3f", 0.5, 0, 0.5], ["S", "2d", "1/3", "2/3", 0.2197]], "relaxed_in": "r²SCAN+rVV10", "starting_structure": "a guess, made by putting other elements into another crystal's structure, with its cell estimated from like compounds, by learned potentials and a fit to DFT's volumes"}, "values": {"electron_mass_mₑ": 0.55, "electron_masses_by_direction_mₑ": {"in the ab plane": 0.56, "along c": 0.53}, "electron_density_of_states_mass_mₑ": 1.7, "effective_density_of_conduction_states_at_300_K_per_cm3": 5.8e+19, "conduction_bottom_at": "M", "distance_to_the_next_conduction_band_eV": 0.32, "hole_mass_mₑ": 0.73, "hole_masses_by_direction_mₑ": {"in the ab plane": 0.6, "along c": 1.3}, "hole_density_of_states_mass_mₑ": 1.2, "effective_density_of_valence_states_at_300_K_per_cm3": 3.2e+19, "valence_top_at": "A", "distance_to_the_next_valence_band_eV": 0.0}, "ground_state": {"method": "r²SCAN+rVV10", "program": "dft", "energy_above_hull_meV_per_atom": 19, "magnetic_order": "none"}, "notes_on_the_results": {"notes": ["Two bands meet at the valence top, to within 5 meV.", "The remaining notes are on the crystal's structure and ground state.", "The crystal lies 19 meV per atom above another structure of this formula, one built by analogy with a form of CsAg₃S₂, in space group C2/m."]}, "run_times": {"this_property": ["r²SCAN+rVV10 single point with band energies, 3 runs (6 atoms, 4×4×4 k-mesh): from 12 s (bands at 1 k-point) to 28 s (bands at 46 k-points) on 4 vCPUs (Intel Xeon), summing to 58 s.", "r²SCAN+rVV10 single point with band energies, 4 runs (6 atoms, 4×4×4 k-mesh): from 8 s (bands at 248 k-points) to 20 s (bands at 320 k-points) on 16 vCPUs, summing to 49 s.", "BoltzTraP2, band interpolation and Boltzmann transport (6 atoms, 4 bands, 493 irreducible k-points): 24 s on 4 vCPUs (Intel Xeon).", "Together these used 19 vCPU-minutes."]}}